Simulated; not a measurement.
{"formula": "Ti5ZnSb3", "space_group": "P6_3/mcm", "property": "plasma frequency and Fermi velocity", "method": {"name": "r²SCAN", "program": "The DFT code and BoltzTraP2 26.3.1", "known_error": "In our tests on 28 metals, its plasma frequencies missed the measured ones by 13% in the median and were mostly too high, most of all in the magnets Fe and FeSn, at 1.7 and 2.6 times the measured."}, "notes": ["BoltzTraP2 interpolated the bands from 952 irreducible k-points. The sums over the Fermi surface are at 300 K, without spin–orbit coupling. The plasma frequency is Drude's, unscreened. All electrons are taken to have one mean free path λ, which isn't calculated. Correlations that make electrons heavier are left out."], "structure": {"cell": {"a": 8.168, "c": 5.508}, "sites": [["Ti", "4d", "1/3", "2/3", 0], ["Ti", "6g", 0.2705, 0, 0.25], ["Zn", "2b", 0, 0, 0], ["Sb", "6g", 0.6162, 0, 0.25]], "relaxed_in": "r²SCAN", "starting_structure": "a guess, made by putting other elements into another crystal's structure, and relaxing or resizing it with learned potentials"}, "values": {"plasma_frequency_eV": 2.25, "rms_fermi_velocity_1e5_m_per_s": 2.79, "resistivity_times_mean_free_path_1e-16_ohm_m2": 28.8, "lowest_plasma_frequency_eV": 2.22, "highest_plasma_frequency_eV": 2.26, "resistivity_times_mean_free_path_along_best_axis_1e-16_ohm_m2": 28.4, "resistivity_times_mean_free_path_along_worst_axis_1e-16_ohm_m2": 29.0}, "ground_state": {"method": "r²SCAN", "program": "dft", "energy_above_hull_meV_per_atom": 0, "magnetic_order": "none"}, "notes_on_the_results": {"notes": ["The plasma frequency is 2.26 eV in the ab plane and 2.22 along c, with a root mean square of 2.25. On their own k-mesh, these sums have 0.44 states per eV and atom at the Fermi level.", "The resistivity times λ is 29.0 × 10⁻¹⁶ Ω m² in the ab plane and 28.4 along c, with a harmonic mean of 28.8."]}, "run_times": {"this_property": ["r²SCAN single point with band energies, 9 runs (18 atoms, 175 k-points): from 8 s (bands at 35 k-points) to 48 s (bands at 952 k-points) on 16 vCPUs, summing to 5.3 min.", "BoltzTraP2, band interpolation and Boltzmann transport, 5 runs (18 atoms, 10 bands): from 2 s (35 irreducible k-points) to 9 s (952 irreducible k-points) on 4 vCPUs (AMD EPYC), summing to 19 s.", "Together these used 86 vCPU-minutes."]}}